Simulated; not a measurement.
{"formula": "Li2BeGeO4", "space_group": "I-4", "property": "orbital make-up of the electronic states", "method": {"name": "r²SCAN, with Löwdin's projections of the states", "program": "our DFT code", "known_error": "In our tests on 61 crystals, our DFT code and VASP agreed within 0.05 eV on a centre and 1 point on a share nine times in ten, but another choice of orbitals often changes a share by 10 to 60% of itself, and typically moves a centre by 0.1 eV, or by 0.3 for an early metal's d and 0.7 for a metal's p."}, "notes": ["Our DFT code projects the states on free atoms' orbitals, made orthogonal by Löwdin's method, and our own script averages over energy, so counts and shares are approximate.", "A shell's centre is the mean energy of the middle 80% of its filled states, over all its element's atoms, and its marks are the means around their 10% and 90% points. Its count includes its share of the bonds, so a formally empty shell has one too.", "What a shell has below the lowest energy that is counted, as in the 2s bands of N, O and F, is left out, so its count can be short.", "Energies are from the valence-band top, and states are counted down to −12 eV, or −17 for Ge 4s. A shell may have gaps between its marks, so its centre is a mean and needn't be a level. Weight in a distant band can pull a mark far out, and the centre too.", "The shares of the highest filled and the lowest empty state are means over any states that are degenerate with them. Those within 0.3 eV can differ, since a flatter band nearby can outweigh that state.", "The remaining notes are on the crystal's structure and ground state.", "The gap in r²SCAN is typically 20 to 30% too narrow, by our tests."], "caution": "Some of these results are doubtful; see the notes after them.", "values": {"filled_shells": {"Ge 4s": {"electrons_per_atom": 0.6, "centre_eV": -6.33, "lower_mark_eV": -6.5, "upper_mark_eV": -5.1}, "Ge 4p": {"electrons_per_atom": 1.0, "centre_eV": -3.44, "lower_mark_eV": -4.4, "upper_mark_eV": -1.6}, "O 2p": {"electrons_per_atom": 5.1, "centre_eV": -1.75, "lower_mark_eV": -4.5, "upper_mark_eV": -0.3}}, "shares_within_0.3_eV_of_the_valence_band_top_percent": {"O 2p": 98, "the rest": 2}, "shares_within_0.3_eV_of_the_conduction_band_bottom_percent": {"O 2p": 16, "Ge 4s": 15, "the rest": 68}, "shares_of_the_highest_filled_state_percent": {"O 2p": 98, "the rest": 2}, "shares_of_the_lowest_empty_state_percent": {"Ge 4s": 15, "O 2p": 13, "the rest": 72}}, "structure": {"cell": {"a": 4.371, "c": 7.792}, "sites": [["Li", "2a", 0, 0, 0], ["Li", "2c", 0, 0.5, 0.25], ["Be", "2b", 0, 0, 0.5], ["Ge", "2d", 0, 0.5, 0.75], ["O", "8g", 0.2003, 0.2392, 0.6197]], "relaxed_in": "r²SCAN", "starting_structure": "a guess, made by putting other elements into a structure that a learned potential had relaxed, and scaling its cell"}, "ground_state": {"method": "r²SCAN", "program": "our DFT code", "energy_above_hull_meV_per_atom": 18, "magnetic_order": "none"}, "notes_on_the_results": {"notes": ["The rest of the states lies in shells that aren't named, such as most elements' outer s, or in no orbital, as between the atoms. At the conduction-band bottom it is so large that the named shells are a poor description. Most metals' empty p shells aren't projected on, so their neighbours' counts and shares take in part of that weight.", "The remaining notes are on the crystal's structure and ground state.", "The crystal lies 18 meV per atom above another structure of this formula, one from our own calculations in space group Pc."]}, "run_times": {"this_property": ["Our DFT code, r²SCAN single point with density of states (8 atoms, 7×7×7 k-mesh, 15×15×15 k-mesh for the density of states): 18 s on 16 vCPUs (Intel Xeon)."]}}